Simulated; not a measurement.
{"formula": "AgTeF5", "space_group": "Pnma", "property": "lattice thermal conductivity", "of": {"temperature_K": 300}, "method": {"name": "harmonic phonons by finite displacements in r²SCAN+rVV10", "program": "Our DFT code for the forces and phonopy 4.13 for the interpolation, with our own scripts for the force constants and sums", "known_error": "In our tests of r²SCAN, 11 of 136 crystals with a measured structure had an imaginary mode, and in 7 crystals whose lowest mode was at 20i to 73i cm⁻¹, VASP's lay within 9 cm⁻¹ of it."}, "notes": ["Wavevectors q are in the reciprocal axes of the conventional cell.", "The values leave out spin–orbit coupling.", "The remaining notes are on the crystal's structure and ground state.", "r²SCAN+rVV10 puts Cu's and Ag's filled d levels too high, so such a compound's gap is typically 1 to 2 eV too narrow, and can close.", "With spin–orbit coupling a gap in r²SCAN+rVV10 is usually too narrow, so it needn't be nearer the real one than the gap without."], "caution": "Some of these results are doubtful; see the notes after them.", "structure": {"cell": {"a": 16.26, "b": 5.665, "c": 4.32}, "sites": [["Ag", "4c", 0.0608, 0.25, 0.2275], ["Te", "4c", 0.3445, 0.25, 0.3553], ["F", "4c", 0.4329, 0.25, 0.6485], ["F", "8d", 0.0794, 0.4974, 0.6989], ["F", "8d", 0.1933, 0.5111, 0.1561]], "relaxed_in": "r²SCAN+rVV10", "starting_structure": "a guess, made by putting other elements into another crystal's structure, and relaxing or resizing it with learned potentials"}, "values": {"conductivity_W_per_m_K": null}, "ground_state": {"method": "r²SCAN+rVV10", "program": "our DFT code", "energy_above_hull_meV_per_atom": 0, "magnetic_order": "none"}, "notes_on_the_results": {"notes": ["No conductivity was calculated, since the Boltzmann equation needs every phonon to be real.", "There are imaginary modes at 1 of the 9 wavevectors that were calculated. The lowest calculated mode is 19i cm⁻¹ at q = (0, 0, 1/4). It has 88% of its kinetic energy on F. F moves furthest. So the crystal would probably distort at 0 K, unless zero-point motion prevents it. Heat can make such a structure stable, which harmonic phonons can't show.", "The remaining notes are on the crystal's structure and ground state.", "The ground state's band edges weren't searched for again with spin–orbit coupling, so its gap with that may be too wide."]}, "run_times": {"this_property": ["Our DFT code, r²SCAN+rVV10 single point, 2 runs (28 atoms): 16 s (24 k-points) and 29 s (48 k-points) on 4 vCPUs.", "Our DFT code, r²SCAN+rVV10 single point, 119 runs: from 9 s (28 atoms, 48 k-points) to 2.0 min (56 atoms, 24 k-points) on 16 vCPUs, summing to 59 min.", "Our DFT code, r²SCAN DFPT permittivity and Born charges with their ground state (28 atoms, 24 k-points, further k-points of its own for the field's response): 48 s on 16 vCPUs (Intel Xeon).", "phonopy, phonon spectrum and thermal properties from given force constants (28 atoms): 6 s on 4 vCPUs (AMD EPYC).", "phonopy, phonon density of states from given force constants (28 atoms): 3 s on 4 vCPUs (AMD EPYC).", "Together these used 16 vCPU-hours."]}}